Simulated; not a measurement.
{"material": "P4/mbm Hf₃Si₂(100) on R-3m CaCN₂(01-12)", "family": "metals on semiconductors and insulators", "design": {"substrate": "CaCN2", "film": "Hf3Si2", "fit": 1}, "method": "One abrupt interface between two stoichiometric slabs in vacuum, at 0 K, with the film strained to the substrate. Indices are on the axes of each space group's standard setting. Each crystal was relaxed beforehand in r²SCAN+rVV10 in VASP. The learned potential PET-MAD ranked its faces and endings, and with D3 chose the arrangement, and but for magnetic metals and some other magnets set the film's thinning and inner displacements and each slab's far face, which DFT holds as they are. r²SCAN+rVV10 in our DFT code (PAW, 480 eV, dipole correction) relaxed up to 6 Å on each side of the interface, and the same atoms of each slab alone, for up to three pairs of endings. The values are those of the pair with the highest work of separation less the cost of its two cuts, which is the potential's less what the bare slabs gain in DFT. Band edges are those of the unstrained bulk crystals in HSE06, plus any spin–orbit shift from r²SCAN in VASP, lined up by the atoms' potentials in each slab's middle, and followed to the interface along any field there.", "check_against_measurements": {"summary": "The barriers were compared with published measurements on 249 pairs, whatever face was measured and with a pair's two barriers related by its measured gap, and were 0.45 eV off for electrons and 0.53 for holes (root mean square), with the largest misses on wide gaps. Their differences between two substrates under one metal beat predicting none, though for electrons only narrowly without the gaps of over 5 eV, but those between two metals on one substrate didn't: they were 0.44 eV off against 0.38, though 70% of those measured at 0.2 eV or more had the right sign. The works were compared with those of 62 pairs, mostly from liquid drops on ceramics or glass and then raised by 28% (the median by which the solid metals' calculated surface energies exceed their liquids' measured surface tensions), and were 0.76 J/m² too high on average, most of all on nitrides, SiC and diamond, and their differences were worse than predicting none (1.04 against 0.54 J/m²). The dipole is unchecked. Where two metals' barriers were calculated to differ by 0.65 eV or more, the measured difference was typically a third of that, so a ranking of metals is the calculation's, and may not hold in real contacts. The 25 electron barriers that were calculated at 0.6 eV or less, with 1.5 eV or more for holes, were 0.5 eV too low on average. About a fifth of the library was added after this comparison: most of its magnets, ordered alloys and semimetals, every crystal of over 24 atoms, and those with Pr, Nd or a noble gas. Eleven electron barriers with those metals, seven of them Cr's, were then 0.77 eV off, or 0.43 without Cr on BN, which was 2.2 eV too low. Three more were stopped unfinished.", "properties": {"electron barrier": {"bar": "missed, with an error in a change of substrate of 0.63 eV, against a bar of 0.40 and 1.31 for predicting no change", "least_change_taken_as_resolved": "0.65 eV"}, "hole barrier": {"bar": "missed, with an error in a change of substrate of 0.80 eV, against a bar of 0.40 and 1.71 for predicting no change", "least_change_taken_as_resolved": "0.8 eV"}}, "failed": {"a barrier's change between two metals on one substrate": "an error of 0.44 eV, against a bar of 0.40 and 0.38 for predicting no change", "work of separation": "an error in a change of 1.04 J/m², against a bar of 0.45 and 0.54 for predicting no change"}}, "known_limit": "Against measurements of liquid metals on crystals with a gap, this method's works of separation did worse than predicting no change. They are those of ideal, clean faces, and can be many times the measured ones, above all on diamond, SiC and nitrides. Our DFT code often warns that a k-mesh, which is shifted off Γ, lacks the crystal's symmetry. For 107 bulk crystals with that warning, the HSE06 gaps were within 0.1 eV of VASP's. Its effect on the slabs is untested.", "warnings": ["Nothing tests how far the two crystals would react in time, or whether this interface could be grown. Other faces, endings or oxygen contents can give very different values."], "substrate": {"formula": "CaCN2", "space_group": "R-3m", "lattice_lengths_A": [3.667, 3.667, 14.834], "face": "(01-12)", "cells_in_the_ending": 1, "outer_planes_before_relaxing": "N, CaC at 0.5 Å, N at 1.0 Å, N at 2.9 Å", "on_the_relaxed_bare_face": "each element's outermost atom lies at a depth of 0.0 Å for N, 0.4 Å for C and 0.4 Å for Ca", "hse06_gap_eV": 4.85, "r2scan_rvv10_gap_without_spin_orbit_coupling_eV": 3.92, "spin_orbit_coupling_included": false, "bare_ionisation_energy_eV": 5.4, "bare_electron_affinity_eV": 0.55}, "film": {"formula": "Hf3Si2", "space_group": "P4/mbm", "lattice_lengths_A": [6.986, 6.986, 3.644], "face": "(100)", "cells_in_the_ending": 1, "outer_planes_before_relaxing": "Hf, Si at 0.9 Å, Hf at 1.2 Å, Hf at 2.3 Å", "on_the_relaxed_bare_face": "each element's outermost atom lies at a depth of 0.0 Å for Hf and 0.7 Å for Si", "note": "The lattice lengths are the unstrained crystal's, and the bare levels the strained film's.", "bare_work_function_eV": 3.47}, "fit": "3 cells of Hf₃Si₂(100) on 4 of CaCN₂(01-12), with [001] along [2-1-10], in 78.9 Å² and 172 atoms; the film is strained by +2.6% and +0.6% in the plane and −0.5% along its normal", "values": {"electron_barrier_eV": 1.93, "hole_barrier_eV": 2.92, "work_of_separation_J_per_m2": 1.2, "shortest_distance_across_A": 2.18, "interface_dipole_eV": 0.99}, "standard_errors": {}, "definitions": {"electron_barrier_eV": "The substrate's conduction edge less the Fermi level.", "hole_barrier_eV": "The Fermi level less the substrate's valence edge.", "work_of_separation_J_per_m2": "The energy to part the interface into two relaxed slabs, with the film still strained.", "shortest_distance_across_A": "The shortest distance between an atom of the substrate and one of the film.", "interface_dipole_eV": "How far joining raises the film's levels against the substrate's, from where a common vacuum level puts them."}, "search": ["the learned potential PET-MAD, with D3's dispersion, relaxed 48 placings of 3 pairs of endings, and has a work of separation of 1.46 J/m² for this one", "CaCN₂ ends, before relaxing and in one cell of its face, in N, CaC at 0.5 Å, N at 1.0 Å, N at 2.9 Å", "Hf₃Si₂ ends, before relaxing and in one cell of its face, in Hf, Si at 0.9 Å, Hf at 1.2 Å, Hf at 2.3 Å"], "other_endings": ["in the same DFT with Hf₃Si₂ ending in Si, Hf at 0.3 Å, Hf at 1.4 Å, Si at 1.8 Å, which ranks 0.15 J/m² behind: electron barrier 1.65 eV, hole barrier 3.21 eV, dipole +2.00 eV and work of separation 1.06 J/m², with a bare work function of 4.19 eV for Hf₃Si₂ and Hf–N nearest across (its joined cell's furthest atom, of N, moved 1.55 Å; less sure, for a rearranged joined cell)", "in the same DFT with Hf₃Si₂ ending in Hf, Si at 0.3 Å, Hf at 1.2 Å, Si at 2.1 Å, which ranks 0.17 J/m² behind: electron barrier 1.46 eV, hole barrier 3.40 eV, dipole +1.95 eV and work of separation 1.18 J/m², with a bare work function of 3.95 eV for Hf₃Si₂ and Hf–N nearest across (its joined cell's furthest atom, of N, moved 1.29 Å; less sure, for a rearranged joined cell)"], "bonding": "shortest distance across 2.18 Å (Hf–N, the film's atom first); contacts within 1.17 times their covalent radii and 0.7 Å of both atoms' shortest: Hf–N 3.8 per nm² at 2.18–2.22 Å, Hf–C 2.5 per nm² at 2.77–2.81 Å, Hf–Ca 2.5 per nm² at 3.65–4.03 Å", "structure": {"cell_A": [[3.667, 0.0, 0.0], [0.0, 21.516, 0.0], [0.0, 0.0, 48.0]], "symbols": "N Ca C N N Ca C N N Ca C N N Ca C N N Ca C N N Ca C N N Ca C N N Ca C N N Ca C N N Ca C N N Ca C N N Ca C N N Ca C N N Ca C N N Ca C N N Ca C N N Ca C N N Ca C N N Ca C N N Ca C N N Ca C N N Ca C N N Ca C N N Ca C N N Ca C N N Ca C N N Ca C N N Ca C N Si Hf Hf Si Hf Si Hf Hf Si Hf Si Hf Hf Si Hf Si Hf Hf Si Hf Si Hf Hf Si Hf Si Hf Hf Si Hf Si Hf Hf Si Hf Si Hf Hf Si Hf Si Hf Hf Si Hf Si Hf Hf Si Hf Si Hf Hf Si Hf Si Hf Hf Si Hf", "substrate_atoms": 112, "positions_from_the_learned_potential_A": [[1.84, 1.68, 7.25], [0.0, 3.15, 7.69], [1.84, 0.52, 7.61], [1.84, 4.72, 8.0], [3.67, 2.97, 10.09], [1.84, 4.52, 10.51], [0.0, 1.83, 10.55], [0.0, 0.7, 11.01], [1.83, 4.2, 12.97], [0.0, 0.38, 13.46], [1.83, 3.07, 13.46], [1.83, 1.94, 13.94], [0.0, 0.07, 15.89], [1.83, 1.63, 16.38], [0.0, 4.32, 16.38], [3.67, 3.19, 16.86], [1.83, 1.32, 18.81], [0.0, 2.88, 19.29], [1.83, 0.19, 19.29], [1.83, 4.44, 19.78], [0.0, 2.52, 21.84], [1.84, 4.16, 22.14], [0.0, 1.4, 22.33], [0.0, 0.27, 22.82], [1.84, 4.18, 24.6], [0.01, 0.46, 25.28], [1.84, 2.99, 24.9], [1.84, 1.81, 25.16], [1.84, 7.06, 7.25], [0.0, 8.53, 7.69], [1.84, 5.9, 7.61], [1.84, 10.1, 8.0], [3.67, 8.34, 10.09], [1.84, 9.9, 10.51], [0.0, 7.21, 10.55], [0.0, 6.07, 11.01], [1.83, 9.58, 12.97], [0.0, 5.76, 13.46], [1.83, 8.45, 13.46], [1.83, 7.32, 13.94], [0.0, 5.45, 15.89], [1.83, 7.01, 16.38], [0.0, 9.7, 16.38], [3.67, 8.57, 16.86], [1.83, 6.7, 18.81], [0.0, 8.26, 19.29], [1.83, 5.57, 19.29], [1.83, 9.82, 19.78], [0.0, 8.11, 21.82], [1.84, 9.65, 22.22], [0.0, 6.94, 22.18], [0.0, 5.78, 22.57], [1.84, 9.3, 24.94], [0.01, 5.55, 24.92], [1.84, 8.19, 25.41], [1.84, 7.03, 25.86], [1.84, 12.44, 7.25], [0.0, 13.91, 7.69], [1.84, 11.28, 7.61], [1.84, 15.48, 8.0], [3.67, 13.72, 10.09], [1.84, 15.28, 10.51], [0.0, 12.59, 10.55], [0.0, 11.45, 11.01], [1.83, 14.96, 12.97], [0.0, 11.14, 13.46], [1.83, 13.83, 13.46], [1.83, 12.7, 13.94], [0.0, 10.83, 15.89], [1.83, 12.39, 16.38], [0.0, 15.08, 16.38], [3.67, 13.95, 16.86], [1.83, 12.08, 18.81], [0.0, 13.64, 19.29], [1.83, 10.95, 19.29], [1.83, 15.2, 19.78], [3.67, 13.36, 21.84], [1.83, 14.98, 22.15], [0.0, 12.27, 22.39], [0.0, 11.17, 22.95], [1.83, 14.83, 24.67], [0.01, 10.91, 25.34], [1.84, 13.74, 25.18], [1.84, 12.62, 25.74], [1.84, 17.82, 7.25], [0.0, 19.29, 7.69], [1.84, 16.66, 7.61], [1.84, 20.86, 8.0], [3.67, 19.1, 10.09], [1.84, 20.66, 10.51], [0.0, 17.97, 10.55], [0.0, 16.83, 11.01], [1.83, 20.34, 12.97], [0.0, 16.52, 13.46], [1.83, 19.21, 13.46], [1.83, 18.07, 13.94], [0.0, 16.21, 15.89], [1.83, 17.77, 16.38], [0.0, 20.46, 16.38], [3.67, 19.32, 16.86], [1.83, 17.46, 18.81], [0.0, 19.02, 19.29], [1.83, 16.33, 19.29], [1.83, 20.57, 19.78], [0.0, 18.77, 21.79], [1.84, 20.32, 22.13], [0.0, 17.63, 22.25], [0.0, 16.49, 22.71], [1.84, 20.31, 25.81], [0.0, 16.42, 25.14], [1.84, 19.12, 25.41], [1.84, 18.0, 24.98], [1.84, 10.37, 40.75], [0.01, 8.49, 40.35], [0.01, 11.89, 39.46], [1.84, 6.89, 39.15], [1.84, 9.58, 38.17], [1.84, 12.28, 37.39], [0.01, 7.23, 37.03], [0.01, 10.84, 35.96], [1.84, 8.7, 35.63], [1.85, 13.16, 34.76], [1.84, 10.46, 33.9], [0.01, 8.33, 33.55], [0.01, 11.94, 32.53], [1.84, 6.86, 32.16], [1.84, 9.59, 31.35], [1.84, 12.26, 30.47], [0.01, 7.25, 30.1], [0.01, 10.81, 29.15], [1.84, 8.79, 28.78], [1.84, 13.04, 27.86], [1.84, 3.2, 40.75], [0.01, 1.32, 40.35], [0.01, 4.72, 39.46], [1.84, 21.23, 39.15], [1.84, 2.41, 38.17], [1.84, 5.11, 37.39], [0.01, 0.05, 37.03], [0.01, 3.66, 35.96], [1.84, 1.53, 35.63], [1.85, 5.99, 34.76], [1.84, 3.28, 33.9], [0.01, 1.16, 33.55], [0.01, 4.75, 32.49], [1.84, 21.21, 32.16], [1.84, 2.41, 31.27], [1.84, 5.1, 30.4], [0.01, 0.05, 30.1], [0.01, 3.67, 29.02], [1.84, 1.53, 28.67], [1.84, 6.21, 27.86], [1.84, 17.54, 40.75], [0.01, 15.66, 40.35], [0.01, 19.06, 39.46], [1.84, 14.06, 39.15], [1.84, 16.76, 38.17], [1.84, 19.45, 37.39], [0.01, 14.4, 37.03], [0.01, 18.01, 35.96], [1.84, 15.87, 35.63], [1.85, 20.33, 34.76], [1.84, 17.63, 33.9], [0.01, 15.51, 33.55], [0.01, 19.09, 32.53], [1.84, 14.05, 32.15], [1.84, 16.72, 31.28], [1.85, 19.41, 30.48], [0.01, 14.39, 30.07], [0.01, 17.95, 29.14], [1.84, 15.87, 28.6], [1.84, 20.31, 27.94]], "relaxed_positions_A": [[1.84, 1.68, 7.25], [0.0, 3.15, 7.69], [1.84, 0.52, 7.61], [1.84, 4.72, 8.0], [3.67, 2.97, 10.09], [1.84, 4.52, 10.51], [0.0, 1.83, 10.55], [0.0, 0.7, 11.01], [1.83, 4.2, 12.97], [0.0, 0.38, 13.46], [1.83, 3.07, 13.46], [1.83, 1.94, 13.94], [0.0, 0.07, 15.89], [1.83, 1.63, 16.38], [0.0, 4.32, 16.38], [3.67, 3.19, 16.86], [1.83, 1.32, 18.81], [0.0, 2.88, 19.29], [1.83, 0.19, 19.29], [1.83, 4.44, 19.78], [0.0, 2.47, 21.75], [1.84, 4.08, 22.14], [0.0, 1.35, 22.26], [0.0, 0.24, 22.77], [1.84, 4.28, 24.54], [0.0, 0.58, 25.39], [1.84, 3.06, 24.73], [1.84, 1.86, 24.85], [1.84, 7.06, 7.25], [0.0, 8.53, 7.69], [1.84, 5.9, 7.61], [1.84, 10.1, 8.0], [3.67, 8.34, 10.09], [1.84, 9.9, 10.51], [0.0, 7.21, 10.55], [0.0, 6.07, 11.01], [1.83, 9.58, 12.97], [0.0, 5.76, 13.46], [1.83, 8.45, 13.46], [1.83, 7.32, 13.94], [0.0, 5.45, 15.89], [1.83, 7.01, 16.38], [0.0, 9.7, 16.38], [3.67, 8.57, 16.86], [1.83, 6.7, 18.81], [0.0, 8.26, 19.29], [1.83, 5.57, 19.29], [1.83, 9.82, 19.78], [0.0, 8.08, 21.76], [1.84, 9.62, 22.25], [0.0, 6.89, 22.08], [0.0, 5.71, 22.42], [1.84, 9.32, 24.74], [0.0, 5.65, 24.84], [1.84, 8.21, 25.22], [1.84, 7.06, 25.68], [1.84, 12.44, 7.25], [0.0, 13.91, 7.69], [1.84, 11.28, 7.61], [1.84, 15.48, 8.0], [3.67, 13.72, 10.09], [1.84, 15.28, 10.51], [0.0, 12.59, 10.55], [0.0, 11.45, 11.01], [1.83, 14.96, 12.97], [0.0, 11.14, 13.46], [1.83, 13.83, 13.46], [1.83, 12.7, 13.94], [0.0, 10.83, 15.89], [1.83, 12.39, 16.38], [0.0, 15.08, 16.38], [3.67, 13.95, 16.86], [1.83, 12.08, 18.81], [0.0, 13.64, 19.29], [1.83, 10.95, 19.29], [1.83, 15.2, 19.78], [3.67, 13.36, 21.76], [1.83, 14.96, 22.19], [0.0, 12.25, 22.29], [0.0, 11.15, 22.82], [1.83, 14.93, 24.63], [0.0, 10.91, 25.29], [1.84, 13.79, 25.06], [1.84, 12.64, 25.52], [1.84, 17.82, 7.25], [0.0, 19.29, 7.69], [1.84, 16.66, 7.61], [1.84, 20.86, 8.0], [3.67, 19.1, 10.09], [1.84, 20.66, 10.51], [0.0, 17.97, 10.55], [0.0, 16.83, 11.01], [1.83, 20.34, 12.97], [0.0, 16.52, 13.46], [1.83, 19.21, 13.46], [1.83, 18.07, 13.94], [0.0, 16.21, 15.89], [1.83, 17.77, 16.38], [0.0, 20.46, 16.38], [3.67, 19.32, 16.86], [1.83, 17.46, 18.81], [0.0, 19.02, 19.29], [1.83, 16.33, 19.29], [1.83, 20.57, 19.78], [0.0, 18.75, 21.71], [1.83, 20.25, 22.25], [-0.0, 17.6, 22.14], [-0.0, 16.46, 22.58], [1.84, 20.39, 25.55], [-0.0, 16.57, 25.09], [1.83, 19.22, 25.08], [1.83, 18.13, 24.58], [1.84, 10.33, 40.6], [0.0, 8.45, 40.2], [0.0, 11.85, 39.31], [1.84, 6.85, 39.0], [1.84, 9.54, 38.02], [1.84, 12.24, 37.24], [0.01, 7.19, 36.88], [0.01, 10.8, 35.81], [1.84, 8.66, 35.48], [1.84, 13.12, 34.61], [1.84, 10.42, 33.75], [0.01, 8.29, 33.4], [0.01, 11.89, 32.35], [1.84, 6.83, 32.0], [1.84, 9.54, 31.19], [1.84, 12.23, 30.3], [0.01, 7.21, 29.94], [0.01, 10.74, 28.94], [1.84, 8.73, 28.61], [1.84, 12.96, 27.7], [1.84, 3.16, 40.6], [0.0, 1.28, 40.2], [0.0, 4.68, 39.31], [1.84, 21.19, 39.0], [1.84, 2.37, 38.02], [1.84, 5.07, 37.24], [0.01, 0.01, 36.88], [0.01, 3.62, 35.81], [1.84, 1.48, 35.48], [1.84, 5.95, 34.61], [1.84, 3.24, 33.75], [0.01, 1.12, 33.4], [0.01, 4.7, 32.31], [1.84, 21.18, 31.99], [1.84, 2.36, 31.09], [1.84, 5.06, 30.21], [0.01, -0.02, 29.88], [0.01, 3.62, 28.78], [1.84, 1.47, 28.45], [1.84, 6.11, 27.69], [1.84, 17.5, 40.6], [0.0, 15.62, 40.2], [0.0, 19.02, 39.31], [1.84, 14.02, 39.0], [1.84, 16.71, 38.02], [1.84, 19.41, 37.24], [0.01, 14.36, 36.88], [0.01, 17.97, 35.81], [1.84, 15.83, 35.48], [1.84, 20.29, 34.61], [1.84, 17.59, 33.75], [0.01, 15.47, 33.4], [0.01, 19.04, 32.33], [1.84, 14.02, 31.99], [1.84, 16.69, 31.12], [1.84, 19.37, 30.27], [0.01, 14.34, 29.87], [0.01, 17.86, 28.91], [1.84, 15.8, 28.44], [1.84, 20.2, 27.72]], "largest_force_eV_per_A": 0.071}, "run_times": ["structure search with the learned potential PET-MAD and D3 (172 atoms): 587 s on 16 vCPUs (AMD EPYC).", "r²SCAN+rVV10 potentials and edges of a bulk crystal in our DFT code (4 atoms): 5 s on 16 vCPUs (AMD EPYC).", "HSE06 band edges of a bulk crystal in our DFT code (4 atoms): 8 s on 16 vCPUs (Intel Xeon).", "r²SCAN+rVV10 relaxation of a slab in our DFT code, 8 runs (60 to 172 atoms): 95 to 3,689 s each on 16 vCPUs (AMD EPYC).", "r²SCAN+rVV10 single point of a slab in our DFT code, 3 runs (172 atoms): 245 to 415 s each on 60 vCPUs (AMD EPYC, Intel Xeon).", "r²SCAN+rVV10 single point of a slab in our DFT code, 4 runs (60 to 112 atoms): 55 to 115 s each on 16 vCPUs (AMD EPYC, Intel Xeon)."]}